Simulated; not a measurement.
{"series": "The size of an interstitial Rh in crystals with a gap, at the charge -1", "what_changes": "the host", "about": "These values are gathered from the members' own records, and the series may have further members that aren't given here. A pair of members is compared in the methods that have both. The methods disagree on it if two put it in opposite orders, each by more than any stated margin, and it's otherwise too close to tell if one is within that margin. Signs are counted likewise. A percentage is null where the mean size is within the margin. Agreement between methods doesn't show that they're right.", "quantities": [{"quantity": "the relaxation volume with the Fermi level tied to the valence band's edge, in Å³", "methods_and_checks": ["Plane-wave PAW DFT, from supercells' stresses, with each method on its own lattice. Against measurements, and as a share of their mean size, HSE06 missed the volumes of 12 dopants in Si, Ge, GaAs and diamond by 20% on average, the pressure shifts of 16 levels in Si, Ge, GaAs and InP by 19%, and the traceless dipoles of 6 defects in Si and diamond by 26%, with every clear sign right. Most of those levels' shifts are largely the band's own. No other host was checked, and so no oxide or nitride."], "members": [{"member": "4H-SiC", "HSE06": 16.7, "DD-r²SCAN": 17.0, "r²SCAN": 17.4}, {"member": "monoclinic HfO2", "HSE06": 8.8, "DD-r²SCAN": 9.9, "r²SCAN": 10.2}, {"member": "silicon", "HSE06": 5.2, "DD-r²SCAN": 4.8, "r²SCAN": 4.1}, {"member": "wurtzite GaN", "HSE06": 21.7, "DD-r²SCAN": 21.4, "r²SCAN": 22.1}, {"member": "zinc-blende GaAs", "HSE06": 10.7, "DD-r²SCAN": 11.1, "r²SCAN": 11.4}, {"member": "β-Si3N4", "HSE06": 2.5, "DD-r²SCAN": 2.6, "r²SCAN": 2.9}], "agreement": {"margin": 0.7, "all methods": {"on_each_member's_sign": {"agree": 6, "disagree": 0}, "on_each_pair's_order": {"agree": 15, "disagree": 0}}, "DD-r²SCAN against HSE06": {"on_each_member's_sign": {"agree": 6, "disagree": 0}, "on_each_pair's_order": {"agree": 15, "disagree": 0}, "mean_difference": 0.2, "mean_absolute_difference_as_percent_of_the_mean_size": 4.0, "mean_absolute_difference_in_changes_between_members_as_percent_of_their_mean_size": 7.4}, "r²SCAN against HSE06": {"on_each_member's_sign": {"agree": 6, "disagree": 0}, "on_each_pair's_order": {"agree": 15, "disagree": 0}, "mean_difference": 0.417, "mean_absolute_difference_as_percent_of_the_mean_size": 7.2, "mean_absolute_difference_in_changes_between_members_as_percent_of_their_mean_size": 10.3}}}]}